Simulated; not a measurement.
{"subject": "Segregation of Si to the Σ9 (221)[1-10] symmetric tilt boundary of Cu (fcc)", "series": ["Guests at the Σ9 (221)[1-10] symmetric tilt boundary of Cu (fcc), in which the guest changes", "Si at the grain boundaries of Cu (fcc), in which the boundary changes", "Si at the Σ9 (221)[1-10] symmetric tilt boundary of fcc metals, in which the host changes"], "method": "Plane-wave PAW r²SCAN, at a cutoff of 450 eV, with no spin–orbit coupling, zero-point energy or entropy. The periodic cell has 160 sites and one guest for every 0.77 nm² of the boundary, 9.1 Å from its images. Its size is fixed, and its second boundary, whose atoms are held, is 12.2 Å away. The learned potential PET-MAD proposed forms at the boundary from 56 starts. r²SCAN relaxed 7 of those forms, mostly the likeliest to be lowest. The perfect crystal, in a cell of 108 sites, was searched likewise. The starts had the guest both on sites and in holes, and an atom that it replaces goes to the perfect crystal. A guest beside a vacancy wasn't tried, and a large one may lie lower there. Relaxations ran to 0.015 eV/Å, looser than the program's default, on 5 k-points with a Gaussian smearing of 0.25 eV. Each energy is a single point on 31 k-points, at a smearing of 0.15 eV, with a search for lower electronic states, extrapolated to no smearing. In those the program solves a few k-points and interpolates to the rest, which isn't its default, and the search's trials take a coarser mesh. The other cells' meshes are about as dense. The other methods are such single points on r²SCAN's lowest structures, scaled to their own volume of Cu: PBEsol (360 eV, lengths × 0.9964) and RPBE (360 eV, lengths × 1.0269). Neighbours are an element's atoms up to 1.25 times as far as its nearest. A segregation energy is a form's energy less that of the guest's lowest form in the perfect crystal, so a negative one means that the boundary binds it. Whether the guest would dissolve or precipitate isn't tested.", "known_errors": "In our tests on 14 cases in metals, twice the area moved the lowest segregation energy by 0.04 eV on average (6% of the mean size, and at most 0.20 eV), and the change in the work of separation by 0.05 eV on average (5% of the mean size, and at most 0.39 eV). Harder searches on other potentials found a form over 0.05 eV lower, in the bulk or at the boundary, in none of 40 random cases, and on the faces in 1 of 40.", "lab_check": "This sort missed its lab check, of segregation energies in metals. Differences between guests' enthalpies in one metal were off by 0.43 eV, or 139% of their measured size. The median of three of our higher-energy boundaries stood for a polycrystal. Ours is the lowest site's energy at 0 K, while a measurement is made hot, and averages over many sites.", "clean_boundary": {"method": "r²SCAN", "crystal": "fcc", "sigma": 9, "disorientation_deg": 38.94, "energy_J_m2": 0.876, "excess_volume_A": 0.25, "work_of_separation_J_m2": 2.66, "roomiest_hole_radius_A": 1.96, "roomiest_hole_radius_in_the_bulk_A": 1.79, "repeat_in_coincidence_cells": 1, "found_by": "A search of 1,177 trials on interatomic potentials, ranked by the learned PET-MAD, varied the grains' slide, the boundary's number of atoms and its repeat, at the crystal's composition. r²SCAN relaxed the lowest candidates, and this is the lowest of those that ended soundly, or the simplest that ties with it."}, "in_the_perfect_crystal": [{"form": "in place of Cu", "r²SCAN": {"site_without_the_guest": {"neighbours": "12 Cu at a mean 2.53 Å", "Voronoi_volume_A3": 11.4}, "guest_to_neighbours_A": {"Cu": [2.52, 2.52, 2.52, 2.52, 2.52, 2.52, 2.52, 2.52, 2.52, 2.52, 2.52, 2.52]}, "guest_Voronoi_volume_A3": 11.3, "largest_move_of_the_host_A": 0.02, "guest_Bader_charge_e": 0.1}}], "at_the_boundary": [{"form": "in place of Cu, 0.5 Å from the plane", "such_places_per_nm2": 10.43, "r²SCAN": {"site_without_the_guest": {"neighbours": "10 Cu at a mean 2.47 Å", "Voronoi_volume_A3": 11.7}, "guest_to_neighbours_A": {"Cu": [2.33, 2.4, 2.4, 2.41, 2.46, 2.46, 2.47, 2.47, 2.53, 2.54]}, "guest_Voronoi_volume_A3": 11.3, "largest_move_of_the_host_A": 0.1, "guest_Bader_charge_e": 0.13, "segregation_energy_eV": -0.22}}, {"form": "in place of Cu, 1.6 Å from the plane", "such_places_per_nm2": 10.43, "r²SCAN": {"site_without_the_guest": {"neighbours": "12 Cu at a mean 2.58 Å", "Voronoi_volume_A3": 12.1}, "guest_to_neighbours_A": {"Cu": [2.45, 2.46, 2.49, 2.49, 2.52, 2.53, 2.53, 2.53, 2.54, 2.54, 2.54]}, "guest_Voronoi_volume_A3": 11.8, "largest_move_of_the_host_A": 0.09, "guest_Bader_charge_e": 0.1, "segregation_energy_eV": -0.06}}, {"form": "in place of Cu, 2.2 Å from the plane", "such_places_per_nm2": 10.43, "r²SCAN": {"site_without_the_guest": {"neighbours": "11 Cu at a mean 2.52 Å", "Voronoi_volume_A3": 12.0}, "guest_to_neighbours_A": {"Cu": [2.46, 2.46, 2.48, 2.48, 2.48, 2.49, 2.5, 2.53, 2.53, 2.53, 2.54]}, "guest_Voronoi_volume_A3": 11.7, "largest_move_of_the_host_A": 0.06, "guest_Bader_charge_e": 0.11, "segregation_energy_eV": -0.06}}, {"form": "in place of Cu, 1.1 Å from the plane (the roomiest site)", "such_places_per_nm2": 10.43, "r²SCAN": {"site_without_the_guest": {"neighbours": "10 Cu at a mean 2.50 Å", "Voronoi_volume_A3": 12.4}, "guest_to_neighbours_A": {"Cu": [2.33, 2.42, 2.43, 2.43, 2.46, 2.47, 2.52, 2.53, 2.53, 2.54]}, "guest_Voronoi_volume_A3": 11.9, "largest_move_of_the_host_A": 0.11, "guest_Bader_charge_e": 0.18, "segregation_energy_eV": -0.03}}, {"form": "in place of Cu, 2.9 Å from the plane (the tightest site)", "such_places_per_nm2": 10.43, "r²SCAN": {"site_without_the_guest": {"neighbours": "12 Cu at a mean 2.52 Å", "Voronoi_volume_A3": 11.3}, "guest_to_neighbours_A": {"Cu": [2.42, 2.47, 2.51, 2.51, 2.52, 2.52, 2.52, 2.53, 2.53, 2.53, 2.54, 2.54]}, "guest_Voronoi_volume_A3": 11.2, "largest_move_of_the_host_A": 0.05, "guest_Bader_charge_e": 0.12, "segregation_energy_eV": 0.08}}, {"form": "in place of Cu, 3.4 Å from the plane", "such_places_per_nm2": 10.43, "r²SCAN": {"site_without_the_guest": {"neighbours": "12 Cu at a mean 2.54 Å", "Voronoi_volume_A3": 11.5}, "guest_to_neighbours_A": {"Cu": [2.48, 2.5, 2.5, 2.52, 2.52, 2.52, 2.53, 2.53, 2.53, 2.54, 2.56, 2.57]}, "guest_Voronoi_volume_A3": 11.4, "largest_move_of_the_host_A": 0.06, "guest_Bader_charge_e": 0.11, "segregation_energy_eV": 0.1}}], "lowest_form": {"segregation_energy_eV": {"r²SCAN": -0.22, "PBEsol": -0.23, "RPBE": -0.2}, "agreement": "The methods agree on the sign. In r²SCAN, PBEsol and RPBE the boundary binds the guest. They span 0.03 eV, or 13% of the largest."}, "cohesion": {"method": "The cell is parted at the weakest cut that was found for the clean boundary (others may be as weak) by 13 Å of vacuum, with a dipole correction, and relaxed. The change in the work of separation is the guest's energy on the faces less that in its lowest form at the boundary (Rice and Wang's measure), so a positive one strengthens it and a negative one embrittles it. This is ideal brittle parting, with no plasticity, and it matters only as far as the guest gathers there. r²SCAN relaxed 3 of the potential's forms on the faces.", "lab_check": "This sort passed its lab check, of the sign of a guest's effect on cohesion in metals. Most of those measurements are loose, and the size of the change is unchecked.", "with_the_guest_in_its_lowest_form_on_or_just_under_either_face": {"form": "in place of Cu, in the outermost plane of a face", "r²SCAN": {"site_without_the_guest": {"neighbours": "7 Cu at a mean 2.48 Å"}, "guest_to_neighbours_A": {"Cu": [2.42, 2.42, 2.42, 2.44, 2.44, 2.46, 2.46]}, "largest_move_of_the_host_A": 0.09, "guest_Bader_charge_e": 0.05, "change_in_work_function_eV": 0.1, "segregation_energy_eV": -0.42}, "change_in_work_of_separation_eV_per_guest": {"r²SCAN": -0.2, "PBEsol": -0.13, "RPBE": -0.05}, "at_this_coverage": {"r²SCAN": {"J_m2": -0.04, "percent_of_the_clean_work": -1.6}}, "agreement": "In r²SCAN and PBEsol it lowers the work of separation of the boundary. In RPBE the value is within 0.05 eV of zero. They span 0.15 eV, or 75% of the largest."}, "with_the_guest_left_where_that_cut_finds_it": "the same form"}, "structure": {"about": "The lowest form at the boundary, relaxed in r²SCAN, in Å, from the guest outwards. The boundary is normal to z.", "cell": [[5.057, 7.585, 0.0], [-5.057, 7.585, 0.0], [0.0, 0.0, 24.346]], "atoms": "Si 0.00 0.00 0.00; Cu -0.01 1.77 1.51; Cu -1.26 -1.99 -0.47; Cu 1.27 -1.99 -0.47; Cu -0.01 -0.75 -2.29; Cu 1.25 -0.39 2.08; Cu 1.25 1.37 -1.62; Cu -1.27 -0.39 2.08; Cu -1.25 1.38 -1.62; Cu -2.53 0.06 0.01; Cu 2.54 0.06 0.01; Cu 2.53 1.80 1.61; Cu 2.54 -0.75 -2.32; Cu -2.55 1.80 1.61; Cu -2.55 -0.75 -2.31; Cu 0.00 3.45 -1.01; Cu -0.01 -2.45 2.78; Cu -0.02 0.90 3.92; Cu 1.25 -3.75 1.10; Cu -1.28 -3.75 1.10; Cu 1.25 3.85 1.09; Cu -1.28 3.85 1.09; Cu 1.26 -2.88 -2.83; Cu -1.27 -2.88 -2.83; Cu 0.00 -4.16 -1.01; Cu 1.25 0.52 -4.06; Cu -1.28 0.52 -4.06; Cu -0.01 2.61 -3.43; Cu 3.79 -0.39 2.11; Cu 3.79 1.37 -1.67; Cu -3.80 -0.39 2.11; Cu -3.79 1.38 -1.67; Cu 2.53 3.43 -1.01; Cu -2.54 3.44 -1.01; Cu 2.51 -2.44 2.77; Cu -2.54 -2.44 2.77; Cu 1.24 3.02 3.40; Cu -1.27 3.02 3.40; Cu 2.51 0.89 3.93; Cu -2.54 0.89 3.93; Cu 1.25 -1.19 4.53; Cu -1.28 -1.19 4.53; Cu -0.01 -1.61 -4.63; Cu 2.51 2.61 -3.43; Cu -2.53 2.61 -3.43; Cu 2.51 -1.61 -4.64; Cu -2.54 -1.61 -4.64; Cu 3.78 0.52 -4.07; Cu -3.81 0.52 -4.07; Cu 1.26 4.70 -2.83; Cu -1.27 4.70 -2.83; Cu -1.26 5.60 -0.49; Cu 1.27 5.60 -0.49; Cu 1.25 -4.55 3.42; Cu -1.28 -4.55 3.42; Cu -0.01 5.14 2.77; Cu -0.01 -5.80 1.61; Cu 3.78 -1.20 4.54; Cu -3.81 -1.20 4.54; Cu -0.01 -4.97 -3.44; Cu -0.02 1.78 -5.84; Cu -0.02 -3.29 5.18; Cu 1.24 2.17 5.73; Cu -1.28 2.17 5.74; Cu -0.02 0.07 6.32; Cu 1.25 -3.72 -5.22; Cu -1.28 -3.72 -5.22; Cu 1.24 -0.33 -6.43; Cu -1.28 -0.33 -6.43; Cu 2.51 1.78 -5.84; Cu 1.25 3.87 -5.22; Cu -2.55 1.78 -5.84; Cu -1.28 3.87 -5.22; Cu 2.51 -3.29 5.17; Cu -2.55 -3.29 5.17; Cu -0.02 4.30 5.17; Cu 2.51 0.06 6.32; Cu -2.55 0.06 6.32; Cu -0.01 6.84 -2.31; Cu 1.24 -2.02 6.95; Cu -1.29 -2.02 6.95; Cu -0.02 -2.46 -6.99; Cu 3.77 -0.33 -6.43; Cu -3.81 -0.33 -6.43; Cu 0.00 -7.52 0.00; Cu -0.01 5.98 -4.64; Cu -0.02 -6.69 3.94; Cu 2.51 -2.46 -7.00; Cu -2.55 -2.46 -7.00; Cu 1.25 -5.41 5.75; Cu -1.29 -5.41 5.75; Cu -0.02 -5.80 -5.85; Cu -0.02 3.45 7.53; Cu -0.03 0.94 -8.23; Cu 1.24 1.33 8.10; Cu 1.24 3.04 -7.63; Cu -1.29 1.33 8.10; Cu -1.29 3.04 -7.63; Cu -0.02 -4.13 7.54; Cu 2.50 3.46 7.53; Cu 2.50 0.94 -8.24; Cu -2.55 3.46 7.53; Cu -2.55 0.95 -8.24; Cu -0.02 5.13 -7.00; Cu -0.03 -0.76 8.73; Cu 1.24 -1.19 -8.76; Cu -1.29 -1.19 -8.76; Cu 1.24 -4.55 -7.63; Cu -1.29 -4.55 -7.63; Cu 1.24 5.56 6.95; Cu -1.29 5.56 6.95; Cu 3.77 1.33 8.10; Cu -3.82 1.33 8.10; Cu 2.50 -0.76 8.74; Cu -2.56 -0.76 8.74; Cu 3.77 -1.19 -8.76; Cu -3.82 -1.19 -8.76; Cu -0.02 -7.52 6.33; Cu 1.24 -2.85 9.34; Cu -1.29 -2.85 9.34; Cu -0.03 -3.31 -9.40; Cu -0.03 2.60 9.86; Cu 2.50 -3.31 -9.40; Cu -2.56 -3.31 -9.40; Cu -0.03 4.28 -9.40; Cu 1.23 2.22 -10.06; Cu -1.30 2.22 -10.06; Cu 2.50 2.60 9.86; Cu -2.56 2.60 9.86; Cu 1.24 4.73 9.34; Cu -1.29 4.73 9.34; Cu -0.03 0.05 -10.57; Cu -0.03 -6.64 -8.24; Cu 1.23 0.48 10.50; Cu -1.30 0.48 10.51; Cu 2.50 0.05 -10.57; Cu -2.56 0.05 -10.57; Cu -0.03 -4.99 9.87; Cu -0.03 6.82 8.74; Cu 3.76 0.48 10.51; Cu -3.82 0.48 10.51; Cu -0.03 -1.57 11.17; Cu 1.23 -2.00 -11.08; Cu -1.30 -2.00 -11.08; Cu 1.23 -5.36 -10.06; Cu -1.30 -5.36 -10.06; Cu 2.50 -1.57 11.17; Cu -2.56 -1.57 11.17; Cu -0.03 1.79 -12.17; Cu 1.23 -3.74 11.68; Cu -1.30 -3.74 11.68; Cu 1.23 3.84 11.68; Cu -1.30 3.84 11.68; Cu 1.23 5.59 -11.08; Cu -1.30 5.59 -11.08; Cu 2.50 1.79 -12.17; Cu -2.56 1.79 -12.17; Cu -0.03 6.01 11.17; Cu -0.03 -7.54 -10.57; Cu -0.03 -5.79 -12.17"}, "run_times": ["relaxations with the learned potential PET-MAD, which propose the guest's sites, 3 runs (108 to 160 atoms): 118 to 295 s each on 16 vCPUs (AMD EPYC, Intel Xeon).", "r²SCAN relaxation, 5 runs (108 to 160 atoms): 94 to 235 s each on 8 vCPUs (AMD EPYC).", "r²SCAN single point, with a search for lower electronic states, in the DFT code, 2 runs (108 atoms): 354 to 399 s each on 16 vCPUs (AMD EPYC).", "PBEsol stresses of the perfect crystal, for its lattice, in the DFT code (1 atoms): 4 s on 16 vCPUs (AMD EPYC).", "PBEsol single point, with a search for lower electronic states, in the DFT code, 2 runs (108 atoms): 319 to 565 s each on 8 vCPUs (AMD EPYC).", "RPBE stresses of the perfect crystal, for its lattice, in the DFT code (1 atoms): 5 s on 16 vCPUs (AMD EPYC).", "RPBE single point, with a search for lower electronic states, in the DFT code, 2 runs (108 atoms): 466 to 529 s each on 8 vCPUs (AMD EPYC).", "r²SCAN relaxation, 10 runs (160 to 161 atoms): 10 to 17 s each on one H200.", "r²SCAN single point, with a search for lower electronic states, in the DFT code, 10 runs (160 atoms): 53 to 90 s each on one H200.", "PBEsol single point, with a search for lower electronic states, in the DFT code (160 atoms): 29 s on one H100.", "PBEsol single point, with a search for lower electronic states, in the DFT code, 3 runs (160 atoms): 25 to 35 s each on one H200.", "RPBE single point, with a search for lower electronic states, in the DFT code, 4 runs (160 atoms): 28 to 38 s each on one H200.", "r²SCAN relaxation, 2 runs (160 atoms): 17 to 18 s each on one H100.", "r²SCAN relaxation (160 atoms): 269 s on 16 vCPUs (AMD EPYC)."]}